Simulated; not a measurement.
{"title": "Diffusion of Ag through CoSi₂, as an interstitial", "series": ["Ag in silicides, between the sites", "Guests in CoSi₂, between the sites"], "method": "Plane-wave PAW DFT in our DFT code, in a neutral periodic cell of the ideal crystal, of fixed size, at 0 K, with no zero-point energy or spin–orbit coupling. The learned potential PET-OMat-S 1.0 proposed starting structures, and gives none of the values. r²SCAN relaxed them with quicker settings: a 2×2×2 k-mesh, a smearing of 0.2 eV, coarser grids, larger cores for a host's late metals, and plane waves that fade out around 390 eV. r²SCAN's energies are single points at those structures, on a 5×5×5 mesh (interpolated from a coarser one) with that cutoff at 510 eV and a search for lower electronic and magnetic states, and are extrapolated from a smearing of 0.1 eV to none. PBEsol, RPBE and optB86b-vdW gave single points on the coarse mesh, with spin only where r²SCAN has moments and with those structures stretched to each one's own lattice, and take r²SCAN's correction for the mesh.", "search": "Since a low form had been set aside, a wider search let a displaced atom go about 6.2 Å from the guest, in place of 4.7. That one is kept, and with the quicker settings its highest saddle lay 0.18 eV lower in r²SCAN. In it the potential found 30 forms and tried 132 paths between them. Over all the searches, r²SCAN made 68 relaxations, screened the saddles that could matter by single points, and made 42 climbing-image elastic bands, from bent starts. No saddle's vibrations were calculated. The search lets the guest push out a host atom that stays near, but adds no other defect to the ideal crystal. This is diffusion through the perfect lattice, while in a real film grain boundaries are often much faster.", "definitions": "The migration barrier is the highest saddle of the lowest path found on which the guest can travel without end, over the defect's lowest form. The highest saddle over the guest's own element is the solution energy plus the barrier. The guest comes from face-centred cubic Ag. A relaxation volume is by how much the defect would swell a free crystal, and directions are on the conventional cell's three axes.", "known_errors": "Interstitials' barriers in compounds haven't been checked against measurements. In tests, a final mesh 1.6 times as dense moved 9 barriers by 0.01 eV on average (0.4% of their size, and 0.03 eV at most), and 21 vacancies' formation energies by 0.03 eV on average (1.4% of their size, and 0.13 eV at most). Cells of twice the size moved 14 barriers by 0.09 eV on average (3.0% of their size, and 0.39 eV at most), and 12 vacancies' formation energies by 0.07 eV on average (2.3% of their size, and 0.29 eV at most). VASP in our DFT code's place moved 7 barriers by 0.01 eV on average (0.3% of their size, and 0.02 eV at most), and 4 vacancies' formation energies by 0.01 eV on average (0.3% of their size, and 0.02 eV at most). The search can miss a lower path or form. Of 53 routes that a test searched again, twice as hard and with other potentials, 4 ended with a saddle or a resting form over 0.1 eV lower, and 2 with one that much higher, by up to 23% of the barrier. ", "doubts": ["Some of these results are doubtful; see the notes after them."], "host": {"name": "CoSi₂", "structure": "fluorite", "space_group": "Fm-3m (225)", "r²SCAN lattice constants, Å": [5.316, 5.316, 5.316], "r²SCAN bulk modulus, GPa": 197, "supercell": "192 sites, at least 15.04 Å from their images", "formation energy, eV per atom": {"r²SCAN": -0.41, "PBEsol": -0.58, "RPBE": -0.41, "optB86b-vdW": -0.45}, "r²SCAN mean Bader charges, e": {"Co": -1.16, "Si": 0.58}, "r²SCAN chemical potentials, in eV from the pure elements'": {"Co-rich": {"Co": 0.0, "Si": -0.62}, "Si-rich": {"Co": -1.23, "Si": 0.0}}}, "values": {"migration barrier, eV": {"r²SCAN": 2.86, "PBEsol": 2.8, "RPBE": 2.55, "optB86b-vdW": 2.65}, "solution energy, eV": {"r²SCAN": 2.28, "PBEsol": 1.99, "RPBE": 2.26, "optB86b-vdW": 2.27}, "highest saddle over the guest's own element, eV": {"r²SCAN": 5.14, "PBEsol": 4.79, "RPBE": 4.8, "optB86b-vdW": 4.92}, "directions": "That barrier is for travel in all three dimensions.", "agreement": "r²SCAN, PBEsol, RPBE and optB86b-vdW put the migration barrier from 2.55 to 2.86 eV, a spread of 11% of r²SCAN's value."}, "rates": {"about": "Each is log₁₀ of a rate in s⁻¹, as ν exp(−E/kT) with that functional's energy. ν is 5.5 THz, the frequency in a sine-shaped well of the limiting hop's r²SCAN height, length and mass. That leaves out the entropy and the number of equivalent hops, which can add two or more decades, and an error of 0.1 eV is 0.75 decades at 400 °C.", "one interstitial's passages over the highest saddle": {"100 °C": {"r²SCAN": -25.9, "PBEsol": -25.1, "RPBE": -21.7, "optB86b-vdW": -23.1}, "400 °C": {"r²SCAN": -8.7, "PBEsol": -8.2, "RPBE": -6.3, "optB86b-vdW": -7.1}, "800 °C": {"r²SCAN": -0.7, "PBEsol": -0.4, "RPBE": 0.8, "optB86b-vdW": 0.3}}}, "the lowest form, in r²SCAN": {"form": "The guest is on a site of Co, 0.01 Å from its centre. An atom of Co (5.9 Å from the guest) lies off the sites, 2.4 Å from an atom of Si.", "guest's nearest atoms' distances, Å": {"Si": [2.49, 2.5, 2.5, 2.51, 2.51, 2.51, 2.51, 2.51]}, "guest's Bader charge, e": -0.97, "guest's Bader volume, Å³": 18.3, "guest's moment, μB": 0.0, "relaxation volume, Å³": 14.4, "atoms around the guest (x y z from it, Å)": "Si 1.44 1.44 -1.43; Si 1.45 1.45 1.43; Si -1.45 -1.45 1.43; Si 1.44 -1.46 1.44; Si 1.44 -1.45 -1.44; Si -1.46 1.44 1.44; Si -1.46 1.44 -1.44; Si -1.46 -1.45 -1.44"}, "the highest saddle, in r²SCAN": {"on a hop in which": "an atom of Co moves 2.77 Å", "guest's nearest atoms' distances, Å": {"Si": [2.46, 2.47, 2.49, 2.49, 2.54, 2.54, 2.55, 2.55], "Co": [2.97]}, "guest's Bader charge, e": -0.87, "guest's Bader volume, Å³": 17.7, "guest's moment, μB": 0.0, "relaxation volume, Å³": 21.0, "atoms around the guest (x y z from it, Å)": "Si 1.46 -1.61 1.15; Si 1.47 1.60 1.16; Si -1.54 1.45 1.31; Si -1.53 -1.46 1.31; Si -1.44 1.43 -1.52; Si 1.42 1.44 -1.54; Si 1.42 -1.45 -1.54; Si -1.45 -1.44 -1.52; Co 1.42 -0.01 2.61"}, "path": {"about": "Energies here are r²SCAN's with the quicker settings, over form A, which is the lowest with the final ones. These hops can be repeated without end, and each round advances the guest by 3.07 Å along [1 1 -1] on average.", "forms": {"A": {"energy, eV": 0.0, "form": "The guest is on a site of Co, 0.01 Å from its centre. An atom of Co (5.9 Å from the guest) lies off the sites, 2.4 Å from an atom of Si."}, "B": {"energy, eV": 0.07, "form": "The guest is on a site of Co, 0.03 Å from its centre. An atom of Co (2.6 Å from the guest) lies off the sites, 2.41 Å from an atom of Si."}, "C": {"energy, eV": 0.77, "form": "The guest lies off the sites, 2.3 Å from the nearest."}, "D": {"energy, eV": 1.61, "form": "The guest is on a site of Co, 0.09 Å from its centre. Empty or shared site: Co (3.7 Å from the guest). An atom of Co (2.6 Å from the guest) lies off the sites, 2.36 Å from an atom of Si. An atom of Co (5.8 Å from the guest) lies off the sites, 2.35 Å from an atom of Si."}, "E": {"energy, eV": 1.4, "form": "The guest is on a site of Co, 0.06 Å from its centre. Empty or shared site: Co (3.7 Å from the guest). An atom of Co (5.9 Å from the guest) lies off the sites, 2.34 Å from an atom of Si. An atom of Co (5.9 Å from the guest) lies off the sites, 2.34 Å from an atom of Si."}}, "hops": [{"from": "B", "to": "C", "in which": "an atom of Co moves 2.67 Å and the guest moves 2.63 Å", "top, eV": 2.76}, {"from": "C", "to": "B", "in which": "an atom of Co moves 2.67 Å and the guest moves 2.63 Å", "top, eV": 2.76}, {"from": "B", "to": "D", "in which": "an atom of Co moves 2.68 Å", "top, eV": 2.66}, {"from": "D", "to": "A", "in which": "an atom of Co moves 2.77 Å", "top, eV": 2.79}, {"from": "A", "to": "E", "in which": "an atom of Co moves 2.61 Å", "top, eV": 2.77}, {"from": "E", "to": "A", "in which": "an atom of Co moves 2.61 Å", "top, eV": 2.77}, {"from": "A", "to": "D", "in which": "an atom of Co moves 2.77 Å", "top, eV": 2.79}, {"from": "D", "to": "B", "in which": "an atom of Co moves 2.68 Å", "top, eV": 2.66}]}, "notes_on_the_results": {"doubts": ["The search stopped with hops still untried that might give a lower path."]}, "run_times": ["r²SCAN relaxation of the perfect supercell, in our DFT code (192 atoms): 121 s on 16 vCPUs (AMD EPYC).", "r²SCAN single points at the full cutoff, on the fine mesh with a search for lower electronic states, and on the coarse mesh, in our DFT code, 8 runs (192 to 193 atoms): 891 to 2,734 s each on 32 vCPUs (AMD EPYC, AMD EPYC 9755, Intel Xeon).", "single points in PBEsol, RPBE, optB86b-vdW, in our DFT code (192 atoms): 211 s on 8 vCPUs (AMD EPYC).", "relaxations of a reference crystal or molecule in each functional, in our DFT code, 8 runs (1 to 8 atoms): 6 to 29 s each on 8 vCPUs (AMD EPYC).", "a search for forms and paths with the learned potential PET-OMat-S 1.0, which only proposes structures, 2 runs (193 atoms): 2,571 to 3,162 s each on 8 vCPUs (AMD EPYC).", "a stretch of the search for the lowest path, which is many r²SCAN relaxations and elastic bands, in our DFT code, 20 runs (193 atoms): 12 to 4,664 s each on 16 vCPUs (AMD EPYC, Intel Xeon).", "single points in PBEsol, RPBE, optB86b-vdW, in our DFT code (193 atoms): 3,965 s on 16 vCPUs (AMD EPYC 9755)."]}